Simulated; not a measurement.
{"series": "Adsorption of NHx on fluorinated bixbyite Y₂O₃(111), with 9.3 F per nm²", "what_changes": "the number of H", "about": "These values are gathered from the members' own records, and the series may have further members that aren't given here. A pair of members is compared in the methods that have both. The methods disagree on it if two put it in opposite orders, each by more than any stated margin, and it's otherwise too close to tell if one is within that margin. Signs are counted likewise. A percentage is null where the mean size is within the margin. Agreement between methods doesn't show that they're right.", "quantities": [{"quantity": "adsorption energy, in eV", "methods_and_checks": ["Plane-wave PAW DFT, with one adsorbate in a periodic slab's cell. A learned potential proposed the poses, r²SCAN+rVV10 relaxed the best, and the other functionals took its lowest structure, which they relaxed again on metals and left as it was elsewhere, so another form may be lower in them. Each value is for the lowest structure found in which the adsorbate stays whole, counted from the clean slab and the free adsorbate, and is negative for binding. A member that reacted in every start, or in effect in its lowest structure, is missing. Reactions weren't searched for and no barrier was calculated, so a member with no remark on a lower product may be only metastable too. Members can also differ in their cell, as each one's coverage shows, and unlike surfaces in their slab's thickness and in how fully they're ended."], "members": [{"member": "N", "note": "0.5 per nm²; N bonded to the surface's Y at 2.24 Å, with 1 Y–O bond of the slab opened; its class is unchecked against measurements", "r²SCAN+rVV10": -1.58, "rev-vdW-DF2": -1.9, "RPBE-D3": -1.61, "HSE06-D3": -1.6, "ωB97M-V": -1.47}, {"member": "NH2", "note": "0.5 per nm²; N bonded to the surface's Y at 2.50 Å; its class is unchecked against measurements", "r²SCAN+rVV10": -0.83, "rev-vdW-DF2": -0.81, "RPBE-D3": -0.68, "HSE06-D3": -0.77, "ωB97M-V": -0.8}, {"member": "NH3", "note": "0.5 per nm²; N bonded to the surface's Y at 2.51 Å; its class is unchecked against measurements", "r²SCAN+rVV10": -1.01, "rev-vdW-DF2": -0.92, "RPBE-D3": -0.85, "HSE06-D3": -0.98, "ωB97M-V": -0.99}], "agreement": {"margin": 0.05, "all methods": {"on_each_member's_sign": {"agree": 3, "disagree": 0}, "on_each_pair's_order": {"agree": 3, "disagree": 0}}, "rev-vdW-DF2 against r²SCAN+rVV10": {"on_each_member's_sign": {"agree": 3, "disagree": 0}, "on_each_pair's_order": {"agree": 3, "disagree": 0}, "mean_difference": -0.07, "mean_absolute_difference_as_percent_of_the_mean_size": 12.6, "mean_absolute_difference_in_changes_between_members_as_percent_of_their_mean_size": 54.7}, "RPBE-D3 against r²SCAN+rVV10": {"on_each_member's_sign": {"agree": 3, "disagree": 0}, "on_each_pair's_order": {"agree": 3, "disagree": 0}, "mean_difference": 0.0933, "mean_absolute_difference_as_percent_of_the_mean_size": 9.9, "mean_absolute_difference_in_changes_between_members_as_percent_of_their_mean_size": 25.3}, "HSE06-D3 against r²SCAN+rVV10": {"on_each_member's_sign": {"agree": 3, "disagree": 0}, "on_each_pair's_order": {"agree": 3, "disagree": 0}, "mean_difference": 0.0233, "mean_absolute_difference_as_percent_of_the_mean_size": 3.2, "mean_absolute_difference_in_changes_between_members_as_percent_of_their_mean_size": 10.7}, "ωB97M-V against r²SCAN+rVV10": {"on_each_member's_sign": {"agree": 3, "disagree": 0}, "on_each_pair's_order": {"agree": 3, "disagree": 0}, "mean_difference": 0.0533, "mean_absolute_difference_as_percent_of_the_mean_size": 4.7, "mean_absolute_difference_in_changes_between_members_as_percent_of_their_mean_size": 12.0}}}]}